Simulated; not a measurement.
{"formula": "NaTe6", "space_group": "C2/c", "property": "Bader charges", "method": {"name": "r²SCAN+rVV10, with Bader's analysis of the density", "program": "our DFT code", "known_error": "In our tests on over 100 crystals, our DFT code's and VASP's mean charges of an element differed by 0.01 e in the median, and by about 0.3 e at most, in perchlorates, where our DFT code's match a calculation with all the electrons."}, "notes": ["Sites are numbered by element in the order of the structure's list, and are given only where an element's atoms differ by 0.05 e or more.", "A Bader charge is not an oxidation state: in a salt it's usually smaller, and in an alloy it also counts how the atoms share the space.", "Our own script averages the atoms' charges, and gives any maximum of the density on a bond between two like atoms of a non-metal or metalloid to those atoms.", "Electrons between the atoms, as in an electride, count as an atom's unless the density has a maximum there.", "The values leave out spin–orbit coupling."], "structure": {"cell": {"a": 11.546, "b": 7.301, "c": 12.408, "beta": 117.18}, "sites": [["Na", "4e", 0, 0.1387, 0.25], ["Te", "8f", 0.0694, 0.2024, 0.544], ["Te", "8f", 0.1966, 0.4513, 0.0955], ["Te", "8f", 0.2006, 0.4892, 0.8454]], "relaxed_in": "r²SCAN+rVV10", "starting_structure": "a guess, made by putting other elements into another crystal's structure, and relaxing or resizing it with learned potentials"}, "values": {"mean_charges_e": {"Na": 0.87, "Te": -0.14}, "charges_of_unlike_sites_e": {"Te1": -0.13, "Te2": -0.11, "Te3": -0.2}, "mean_basin_volumes_Å3": {"Na": 11.4, "Te": 36.9}}, "ground_state": {"method": "r²SCAN+rVV10", "program": "our DFT code", "energy_above_hull_meV_per_atom": 62, "magnetic_order": "none"}, "run_times": {"this_property": ["Our DFT code, r²SCAN+rVV10 single point with Bader charges (14 atoms, 196 k-points): 32 s on 16 vCPUs (Intel Xeon)."]}}